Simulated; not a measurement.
{"title": "Zr dissolved in V₂AlC", "series": ["Guests in V₂AlC, on the Al site", "Guests in V₂AlC, on the V site", "Zr in conducting carbides, on a metal's site"], "method": "Plane-wave PAW DFT in our DFT code, in a neutral periodic cell of the ideal crystal, of fixed size, at 0 K, with no zero-point energy or spin–orbit coupling. The learned potential PET-OMat-S 1.0 proposed starting structures, and gives none of the values. r²SCAN relaxed them with quicker settings: a 2×2×2 k-mesh, a smearing of 0.2 eV, coarser grids, larger cores for a host's late metals, and plane waves that fade out around 390 eV. r²SCAN's energies are single points at those structures, on a 6×6×5 mesh (interpolated from a coarser one) with that cutoff at 390 eV and a search for lower electronic and magnetic states, and are extrapolated from a smearing of 0.1 eV to none. PBEsol, RPBE and optB86b-vdW gave single points on the coarse mesh, with spin only where r²SCAN has moments and with those structures stretched to each one's own lattice, and take r²SCAN's correction for the mesh.", "definitions": "A solution energy is that of putting one guest atom in the crystal, and is positive where that costs energy. The guest comes from hexagonal close-packed Zr. A removed host atom joins its own pure element (body-centred cubic V; face-centred cubic Al; diamond), so energies for different sites aren't for one equilibrium. A relaxation volume is by how much the defect would swell the crystal at a fixed shape (which the bulk modulus also assumes), from the cell's pressure. The strain energy is roughly what that swelling would take off the solution energy, and hasn't been taken off.", "known_errors": "These solution energies haven't been checked against measurements. In tests, a final mesh 1.6 times as dense moved 9 solution energies by 0.03 eV on average (0.9% of their size, and 0.06 eV at most). Cells of twice the size moved 15 solution energies by 0.05 eV on average (1.4% of their size, and 0.19 eV at most). VASP in our DFT code's place moved 9 solution energies by 0.01 eV on average (0.3% of their size, and 0.03 eV at most).", "host": {"name": "V₂AlC", "structure": "layered MAX phase", "space_group": "P6_3/mmc (194)", "r²SCAN lattice constants, Å": [2.886, 2.886, 13.119], "r²SCAN bulk modulus, GPa": 185, "supercell": "128 sites, at least 11.54 Å from their images", "formation energy, eV per atom": {"r²SCAN": -0.62, "PBEsol": -0.58, "RPBE": -0.56, "optB86b-vdW": -0.57}}, "sites": {"on the V site": {"solution energy, eV": {"against pure V": {"r²SCAN": 0.6, "PBEsol": 0.58, "RPBE": 0.49, "optB86b-vdW": 0.5}}, "agreement": "r²SCAN, PBEsol, RPBE and optB86b-vdW put it from 0.49 to 0.60 eV, a spread of 18% of r²SCAN's value.", "in r²SCAN": {"guest's nearest atoms' distances, Å": {"C": [2.19, 2.19, 2.19], "Al": [2.75, 2.75, 2.75]}, "guest's moment, μB": 0.0, "relaxation volume, Å³": 10.5, "those distances in the perfect crystal, Å": {"C": [2.01, 2.01, 2.01]}, "guest's distance from the site, Å": 0.17, "largest move of a host atom, Å": 0.17, "strain energy of the fixed cell, eV": 0.04, "atoms around the guest (x y z from it, Å)": "C 1.50 0.86 -1.34; C 0.00 -1.73 -1.34; C -1.50 0.86 -1.34; Al -1.57 -0.91 2.07; Al 0.00 1.82 2.07; Al 1.57 -0.91 2.07; V 1.46 -2.53 -0.18; V -1.46 2.53 -0.18; V -1.46 -2.53 -0.18; V -2.92 0.00 -0.18; V 1.47 2.53 -0.18; V 2.92 0.01 -0.18; V 1.45 -0.84 -2.43; V 0.00 1.67 -2.43; V -1.45 -0.84 -2.43"}}, "on the Al site": {"solution energy, eV": {"against pure Al": {"r²SCAN": 1.05, "PBEsol": 1.04, "RPBE": 1.0, "optB86b-vdW": 1.01}}, "agreement": "r²SCAN, PBEsol, RPBE and optB86b-vdW put it from 1.00 to 1.05 eV, a spread of 5% of r²SCAN's value.", "in r²SCAN": {"guest's nearest atoms' distances, Å": {"V": [2.78, 2.78, 2.78, 2.78, 2.78, 2.78], "Al": [2.92, 2.92, 2.92, 2.92, 2.92, 2.92]}, "guest's moment, μB": 0.0, "relaxation volume, Å³": 8.1, "those distances in the perfect crystal, Å": {"V": [2.72, 2.72, 2.72, 2.72, 2.72, 2.72], "Al": [2.89, 2.89, 2.89, 2.89, 2.89, 2.89]}, "guest's distance from the site, Å": 0.0, "largest move of a host atom, Å": 0.06, "strain energy of the fixed cell, eV": 0.03, "atoms around the guest (x y z from it, Å)": "V 1.47 0.85 -2.21; V 1.47 0.85 2.21; V 0.00 -1.70 -2.20; V -1.47 0.85 2.20; V 0.00 -1.70 2.20; V -1.47 0.85 -2.20; Al 2.92 0.04 0.00; Al 1.49 2.51 0.00; Al -1.49 2.51 0.00; Al 1.43 -2.55 0.00; Al -1.43 -2.54 0.00; Al -2.92 0.04 0.00"}}}, "run_times": ["r²SCAN relaxation of the perfect supercell, in our DFT code (128 atoms): 65 s on 16 vCPUs (AMD EPYC).", "r²SCAN single points at the full cutoff, on the fine mesh with a search for lower electronic states, and on the coarse mesh, in our DFT code (128 atoms): 1,558 s on 16 vCPUs (AMD EPYC).", "single points in PBEsol, RPBE, optB86b-vdW, in our DFT code (128 atoms): 207 s on 8 vCPUs (AMD EPYC).", "relaxations of a reference crystal or molecule in each functional, in our DFT code, 10 runs (1 to 8 atoms): 4 to 51 s each on 8 vCPUs (AMD EPYC, Intel Xeon).", "a search for single sites' forms with the learned potential PET-OMat-S 1.0, which only proposes structures, 2 runs (128 atoms): 42 to 57 s each on 4 vCPUs (AMD EPYC).", "r²SCAN relaxations of one site, in our DFT code, 2 runs (128 atoms): 112 to 120 s each on 8 vCPUs (AMD EPYC 9755).", "r²SCAN single points at the full cutoff, on the fine mesh with a search for lower electronic states, and on the coarse mesh, in our DFT code, 2 runs (128 atoms): 53 to 70 s each on one H100.", "single points in PBEsol, RPBE, optB86b-vdW, in our DFT code, 2 runs (128 atoms): 12 to 14 s each on one H100."]}